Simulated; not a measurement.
{"material": "4H SiC(10-10) on Cmcm CaSO₄(001)", "family": "junctions of semiconductors and insulators", "design": {"substrate": "CaSO4", "film": "SiC 4H", "fit": 1}, "method": "One abrupt interface between two stoichiometric slabs in vacuum, at 0 K, with the film strained to the substrate. Indices are on the axes of each space group's standard setting. Each crystal was relaxed beforehand in r²SCAN+rVV10 in VASP. The learned potential PET-MAD ranked its faces and endings, and with D3 chose the arrangement, and but for magnetic metals and some other magnets set the film's thinning and inner displacements and each slab's far face, which DFT holds as they are. r²SCAN+rVV10 in our DFT code (PAW, 480 eV, dipole correction) relaxed up to 6 Å on each side of the interface, and the same atoms of each slab alone, for up to three pairs of endings. The values are those of the pair with the highest work of separation less the cost of its two cuts, which is the potential's less what the bare slabs gain in DFT. Band edges are those of the unstrained bulk crystals in HSE06, plus any spin–orbit shift from r²SCAN in VASP, lined up by the atoms' potentials in each slab's middle, and followed to the interface along any field there.", "check_against_measurements": {"summary": "The valence offsets were compared with published measurements on 103 pairs, whatever face was measured, and the conduction offsets on 40, many of them derived from measured gaps. They were 0.91 and 0.93 eV off (root mean square). Half of the valence offsets were within 0.38 eV, but 19 missed by over 1 eV, and the worst by 3.9 eV. Sorted afterwards, those with a face that is said to be made neutral by a partly filled plane, or with a warning of a field, did no better than predicting no change, and those with a gap of over 6 eV were about 1.2 eV off. The work and the dipole are unchecked. About a fifth of the library was added after this comparison: most of its magnets, ordered alloys and semimetals, every crystal of over 24 atoms, and those with Pr, Nd or a noble gas.", "properties": {"valence offset": {"bar": "missed, with a mean error in a change of 0.92 eV, against a bar of 0.35 and 1.76 for predicting no change", "least_change_taken_as_resolved": "0.95 eV"}, "conduction offset": {"bar": "missed, with a mean error in a change of 0.70 eV, against a bar of 0.35 and 1.42 for predicting no change", "least_change_taken_as_resolved": "0.95 eV"}}}, "warnings": ["Nothing tests how far the two crystals would react in time, or whether this interface could be grown. Other faces, endings or oxygen contents can give very different values."], "caution": "Some of these results are doubtful; see the notes after them.", "substrate": {"formula": "CaSO4", "space_group": "Cmcm", "lattice_lengths_A": [6.945, 6.18, 6.971], "face": "(001)", "cells_in_the_ending": 1, "outer_planes_before_relaxing": "O, CaSO₂ at 1.2 Å, O at 2.4 Å", "on_the_relaxed_bare_face": "each element's outermost atom lies at a depth of 0.0 Å for O, 1.1 Å for S and 1.2 Å for Ca", "hse06_gap_eV": 8.22, "r2scan_rvv10_gap_without_spin_orbit_coupling_eV": 6.95, "spin_orbit_coupling_included": false, "bare_ionisation_energy_eV": 8.57, "bare_electron_affinity_eV": 0.35}, "film": {"formula": "SiC", "space_group": "P6_3mc (4H)", "lattice_lengths_A": [3.074, 3.074, 10.063], "face": "(10-10)", "cells_in_the_ending": 1, "outer_planes_before_relaxing": "SiC, Si₂C₂ at 0.9 Å, SiC at 1.8 Å, SiC at 2.7 Å", "on_the_relaxed_bare_face": "each element's outermost atom lies at a depth of 0.0 Å for C and 0.0 Å for Si", "note": "The lattice lengths are the unstrained crystal's, and the bare levels the strained film's.", "hse06_gap_eV": 3.14, "r2scan_rvv10_gap_without_spin_orbit_coupling_eV": 2.57, "spin_orbit_coupling_included": false, "bare_ionisation_energy_eV": 6.6, "bare_electron_affinity_eV": 3.46}, "fit": "2 cells of SiC(10-10) on 3 of CaSO₄(001), with [1-210] along [010], in 64.4 Å² and 220 atoms; the film is strained by +3.5% and +0.5% in the plane and −0.4% along its normal", "values": {"valence_offset_eV": 3.23, "conduction_offset_eV": -1.84, "work_of_separation_J_per_m2": 0.9, "shortest_distance_across_A": 1.83, "interface_dipole_eV": 1.26, "alignment": "straddling (type I), with the lower conduction edge in SiC and the higher valence edge in SiC"}, "standard_errors": {}, "definitions": {"valence_offset_eV": "The film's valence edge less the substrate's.", "conduction_offset_eV": "The film's conduction edge less the substrate's.", "work_of_separation_J_per_m2": "The energy to part the interface into two relaxed slabs, with the film still strained.", "shortest_distance_across_A": "The shortest distance between an atom of the substrate and one of the film.", "interface_dipole_eV": "How far joining raises the film's levels against the substrate's, from where a common vacuum level puts them."}, "search": ["the learned potential PET-MAD, with D3's dispersion, relaxed 32 placings, and has a work of separation of 0.74 J/m² for this one", "CaSO₄ ends, before relaxing and in one cell of its face, in O, CaSO₂ at 1.2 Å, O at 2.4 Å", "SiC ends, before relaxing and in one cell of its face, in SiC, Si₂C₂ at 0.9 Å, SiC at 1.8 Å, SiC at 2.7 Å"], "other_endings": [], "bonding": "shortest distance across 1.83 Å (Si–O, the film's atom first); contacts within 1.17 times their covalent radii and 0.7 Å of both atoms' shortest: Si–O 6.2 per nm² at 1.83–2.02 Å, C–Ca 6.2 per nm² at 2.51–2.59 Å, Si–Ca 4.7 per nm² at 2.97–3.06 Å", "structure": {"cell_A": [[-4.108, 4.617, 0.0], [-5.728, -9.234, 0.0], [0.0, 0.0, 51.84]], "symbols": "O Ca S O O O O Ca S O O O O Ca S O O O O Ca S O O O O Ca S O O O O Ca S O O O O Ca S O O O O Ca S O O O O Ca S O O O O Ca S O O O O Ca S O O O O Ca S O O O O Ca S O O O O Ca S O O O O Ca S O O O O Ca S O O O O Ca S O O O O Ca S O O O Si C Si Si C C Si C Si C Si Si C C Si C Si C Si Si C C Si C Si C Si Si C C Si C Si C Si Si C C Si C Si C Si Si C C Si C Si C Si Si C C Si C Si C Si Si C C Si C Si C Si Si C C Si C Si C Si Si C C Si C Si C Si Si C C Si C Si C Si Si C C Si C Si C Si Si C C Si C Si C Si Si C C Si C", "substrate_atoms": 108, "positions_from_the_learned_potential_A": [[-5.44, 0.87, 6.63], [-4.05, -0.69, 7.85], [-1.94, -3.05, 7.76], [-3.43, -3.16, 7.75], [-1.66, -1.59, 7.75], [-5.51, 0.96, 9.01], [-3.8, -0.96, 10.12], [-5.26, 0.69, 11.3], [-3.21, -1.62, 11.31], [-1.74, -1.48, 11.32], [-3.52, -3.06, 11.31], [-3.81, -0.95, 12.49], [-5.49, 0.95, 13.61], [-4.03, -0.69, 14.79], [-1.97, -3.01, 14.79], [-3.44, -3.15, 14.79], [-1.66, -1.57, 14.79], [-5.49, 0.95, 15.97], [-3.81, -0.95, 17.1], [-5.26, 0.69, 18.28], [-3.22, -1.61, 18.28], [-1.75, -1.47, 18.28], [-3.53, -3.05, 18.28], [-3.81, -0.95, 19.46], [-5.49, 0.95, 20.59], [-4.01, -0.65, 21.76], [-1.96, -2.99, 21.77], [-3.43, -3.14, 21.81], [-1.67, -1.55, 21.77], [-5.47, 0.99, 22.98], [-3.53, -0.52, 24.43], [-5.08, 1.12, 25.31], [-3.07, -1.25, 25.61], [-1.62, -1.14, 25.77], [-3.45, -2.66, 25.59], [-3.78, -0.54, 26.82], [-0.79, 0.87, 6.63], [-3.51, 3.93, 7.85], [-1.4, 1.57, 7.76], [-2.89, 1.45, 7.75], [-6.85, -6.21, 7.75], [-0.86, 0.96, 9.01], [-3.26, 3.66, 10.12], [-6.34, -8.55, 11.3], [-2.67, 3.0, 11.31], [-6.93, -6.09, 11.32], [-2.98, 1.56, 11.31], [-3.27, 3.67, 12.49], [-0.84, 0.95, 13.61], [-3.49, 3.93, 14.79], [-1.43, 1.61, 14.79], [-2.9, 1.47, 14.79], [-6.85, -6.19, 14.79], [-0.84, 0.95, 15.97], [-3.27, 3.67, 17.1], [-0.61, 0.69, 18.28], [-2.68, 3.01, 18.28], [-6.94, -6.09, 18.28], [-2.99, 1.57, 18.28], [-3.27, 3.67, 19.46], [-0.84, 0.95, 20.59], [-9.22, -5.28, 21.71], [-7.14, -7.63, 21.79], [-2.88, 1.46, 21.8], [-6.84, -6.18, 21.76], [-6.54, -8.26, 22.99], [-3.26, 3.55, 23.94], [-6.15, -8.2, 25.57], [-8.26, -6.04, 25.16], [-6.78, -5.97, 24.97], [-2.83, 1.79, 25.53], [-8.69, -5.12, 26.21], [-5.98, -3.74, 6.63], [-4.59, -5.3, 7.85], [-6.59, -3.05, 7.76], [-8.08, -3.16, 7.75], [-6.31, -1.59, 7.75], [-6.05, -3.66, 9.01], [-4.34, -5.57, 10.12], [-5.8, -3.93, 11.3], [-7.86, -1.62, 11.31], [-6.39, -1.48, 11.32], [-8.17, -3.06, 11.31], [-4.35, -5.56, 12.49], [-6.03, -3.67, 13.61], [-4.57, -5.31, 14.79], [-6.62, -3.01, 14.79], [-8.09, -3.15, 14.79], [-6.31, -1.57, 14.79], [-6.03, -3.67, 15.97], [-4.35, -5.56, 17.1], [-5.8, -3.93, 18.28], [-7.87, -1.61, 18.28], [-6.4, -1.47, 18.28], [-8.17, -3.05, 18.28], [-4.35, -5.56, 19.46], [-6.03, -3.67, 20.59], [-4.59, -5.31, 21.68], [-6.6, -3.01, 21.76], [-8.07, -3.11, 21.8], [-6.26, -1.58, 21.78], [-6.01, -3.74, 22.92], [-3.93, -5.2, 24.02], [-5.64, -3.98, 25.1], [-7.24, -1.46, 24.88], [-5.84, -1.56, 24.54], [-7.84, -2.78, 25.03], [-7.21, -0.68, 26.23], [-3.2, 2.09, 45.17], [-4.48, 0.95, 45.21], [-4.04, -0.73, 44.6], [-5.9, -6.52, 44.3], [-3.35, -4.25, 44.4], [-1.51, 1.52, 44.63], [-4.86, -3.52, 43.73], [-6.37, -4.87, 43.69], [-4.17, 3.29, 42.69], [-5.57, 2.04, 42.71], [-5.05, 0.44, 41.87], [-6.88, -5.33, 41.83], [-4.44, -3.15, 41.85], [-2.59, 2.63, 41.89], [-3.89, -4.73, 41.0], [-5.36, -6.04, 41.0], [-3.11, 2.17, 40.09], [-4.56, 0.88, 40.09], [-4.02, -0.71, 39.21], [-5.86, -6.48, 39.21], [-3.42, -4.31, 39.21], [-1.58, 1.46, 39.21], [-4.94, -3.6, 38.33], [-6.4, -4.89, 38.33], [-4.13, 3.33, 37.44], [-5.58, 2.03, 37.44], [-5.05, 0.44, 36.56], [-6.89, -5.33, 36.56], [-4.44, -3.16, 36.56], [-2.61, 2.62, 36.56], [-3.91, -4.75, 35.68], [-5.37, -6.05, 35.68], [-3.11, 2.17, 34.79], [-4.56, 0.88, 34.78], [-4.02, -0.71, 33.9], [-5.86, -6.48, 33.91], [-3.42, -4.31, 33.91], [-1.58, 1.46, 33.91], [-4.94, -3.6, 33.03], [-6.4, -4.89, 33.03], [-4.12, 3.33, 32.11], [-5.58, 2.03, 32.11], [-5.02, 0.44, 31.23], [-6.9, -5.33, 31.26], [-4.44, -3.14, 31.25], [-2.61, 2.6, 31.26], [-3.94, -4.78, 30.45], [-5.37, -6.04, 30.44], [-3.03, 2.16, 29.39], [-4.51, 0.85, 29.42], [-1.93, -3.05, 28.58], [-7.93, -4.16, 28.58], [-5.5, -1.94, 28.55], [-3.56, 3.81, 28.83], [-5.04, -3.68, 28.15], [-6.31, -4.82, 27.92], [-1.14, -0.22, 45.17], [-2.43, -1.36, 45.21], [-1.99, -3.04, 44.6], [-7.95, -4.21, 44.3], [-5.4, -1.94, 44.4], [-3.57, 3.82, 44.63], [-6.91, -1.21, 43.73], [-8.42, -2.56, 43.69], [-2.12, 0.98, 42.69], [-3.52, -0.26, 42.71], [-2.99, -1.87, 41.87], [-4.83, -7.63, 41.83], [-6.5, -0.85, 41.85], [-0.53, 0.32, 41.89], [-5.94, -2.42, 41.0], [-7.41, -3.73, 41.0], [-1.05, -0.13, 40.09], [-2.5, -1.43, 40.09], [-1.97, -3.02, 39.21], [-7.91, -4.18, 39.21], [-5.47, -2.0, 39.21], [-3.64, 3.77, 39.21], [-7.0, -1.29, 38.33], [-8.45, -2.58, 38.33], [-2.08, 1.02, 37.44], [-3.53, -0.28, 37.44], [-2.99, -1.87, 36.56], [-4.83, -7.64, 36.56], [-6.5, -0.85, 36.56], [-0.56, 0.31, 36.56], [-5.97, -2.45, 35.68], [-7.42, -3.74, 35.68], [-1.05, -0.13, 34.79], [-2.5, -1.43, 34.78], [-1.97, -3.02, 33.9], [-7.91, -4.18, 33.91], [-5.47, -2.0, 33.91], [-3.64, 3.77, 33.91], [-7.0, -1.29, 33.03], [-8.45, -2.58, 33.03], [-2.06, 1.02, 32.12], [-3.52, -0.28, 32.11], [-2.98, -1.87, 31.22], [-4.84, -7.64, 31.26], [-6.48, -0.83, 31.26], [-0.56, 0.3, 31.26], [-6.02, -2.45, 30.42], [-7.42, -3.73, 30.42], [-1.03, -0.09, 29.39], [-2.49, -1.44, 29.4], [-4.03, -0.75, 28.6], [-5.88, -6.52, 28.59], [-3.39, -4.29, 28.67], [-1.52, 1.49, 28.64], [-7.19, -1.34, 27.87], [-8.45, -2.56, 27.91]], "relaxed_positions_A": [[-5.44, 0.87, 6.63], [-4.05, -0.69, 7.85], [-1.94, -3.05, 7.76], [-3.43, -3.16, 7.75], [-1.66, -1.59, 7.75], [-5.51, 0.96, 9.01], [-3.8, -0.96, 10.12], [-5.26, 0.69, 11.3], [-3.21, -1.62, 11.31], [-1.74, -1.48, 11.32], [-3.52, -3.06, 11.31], [-3.81, -0.95, 12.49], [-5.49, 0.95, 13.61], [-4.03, -0.69, 14.79], [-1.97, -3.01, 14.79], [-3.44, -3.15, 14.79], [-1.66, -1.57, 14.79], [-5.49, 0.95, 15.97], [-3.81, -0.95, 17.1], [-5.26, 0.69, 18.28], [-3.22, -1.61, 18.28], [-1.75, -1.47, 18.28], [-3.53, -3.05, 18.28], [-3.81, -0.95, 19.46], [-5.49, 0.95, 20.59], [-4.11, -0.67, 21.74], [-2.01, -2.94, 21.71], [-3.47, -3.14, 21.74], [-1.76, -1.49, 21.61], [-5.48, 1.13, 22.92], [-2.71, -1.41, 24.99], [-5.0, 1.38, 25.12], [-3.19, -1.57, 26.34], [-1.99, -2.11, 27.12], [-4.31, -2.56, 26.43], [-3.62, -0.28, 26.97], [-0.79, 0.87, 6.63], [-3.51, 3.93, 7.85], [-1.4, 1.57, 7.76], [-2.89, 1.45, 7.75], [-6.85, -6.21, 7.75], [-0.86, 0.96, 9.01], [-3.26, 3.66, 10.12], [-6.34, -8.55, 11.3], [-2.67, 3.0, 11.31], [-6.93, -6.09, 11.32], [-2.98, 1.56, 11.31], [-3.27, 3.67, 12.49], [-0.84, 0.95, 13.61], [-3.49, 3.93, 14.79], [-1.43, 1.61, 14.79], [-2.9, 1.47, 14.79], [-6.85, -6.19, 14.79], [-0.84, 0.95, 15.97], [-3.27, 3.67, 17.1], [-0.61, 0.69, 18.28], [-2.68, 3.01, 18.28], [-6.94, -6.09, 18.28], [-2.99, 1.57, 18.28], [-3.27, 3.67, 19.46], [-0.84, 0.95, 20.59], [-9.26, -5.35, 21.8], [-7.18, -7.71, 21.8], [-2.93, 1.4, 21.69], [-6.87, -6.25, 21.87], [-6.64, -8.43, 22.96], [-3.39, 2.79, 23.94], [-5.96, -8.06, 26.73], [-8.39, -6.11, 25.2], [-6.94, -6.47, 25.11], [-3.31, 2.33, 26.25], [-8.46, -4.66, 25.42], [-5.98, -3.74, 6.63], [-4.59, -5.3, 7.85], [-6.59, -3.05, 7.76], [-8.08, -3.16, 7.75], [-6.31, -1.59, 7.75], [-6.05, -3.66, 9.01], [-4.34, -5.57, 10.12], [-5.8, -3.93, 11.3], [-7.86, -1.62, 11.31], [-6.39, -1.48, 11.32], [-8.17, -3.06, 11.31], [-4.35, -5.56, 12.49], [-6.03, -3.67, 13.61], [-4.57, -5.31, 14.79], [-6.62, -3.01, 14.79], [-8.09, -3.15, 14.79], [-6.31, -1.57, 14.79], [-6.03, -3.67, 15.97], [-4.35, -5.56, 17.1], [-5.8, -3.93, 18.28], [-7.87, -1.61, 18.28], [-6.4, -1.47, 18.28], [-8.17, -3.05, 18.28], [-4.35, -5.56, 19.46], [-6.03, -3.67, 20.59], [-4.58, -5.35, 21.79], [-6.61, -3.07, 21.81], [-8.08, -3.2, 21.85], [-6.33, -1.61, 21.82], [-5.98, -3.75, 22.96], [-3.79, -4.95, 24.29], [-6.0, -4.33, 25.41], [-6.82, -1.02, 25.03], [-5.49, -0.85, 24.45], [-7.16, -2.4, 25.27], [-6.68, -0.24, 26.37], [-3.2, 2.65, 45.38], [-4.48, 1.52, 45.42], [-4.05, -0.16, 44.81], [-5.9, -5.95, 44.51], [-3.35, -3.68, 44.61], [-1.52, 2.09, 44.84], [-4.86, -2.95, 43.94], [-6.37, -4.3, 43.9], [-4.17, 3.86, 42.9], [-5.58, 2.61, 42.92], [-5.05, 1.01, 42.08], [-6.88, -4.76, 42.04], [-4.44, -2.59, 42.06], [-2.59, 3.2, 42.1], [-3.89, -4.16, 41.21], [-5.36, -5.47, 41.21], [-3.11, 2.74, 40.3], [-4.56, 1.45, 40.3], [-4.02, -0.15, 39.42], [-5.86, -5.92, 39.42], [-3.42, -3.74, 39.42], [-1.59, 2.03, 39.42], [-4.94, -3.03, 38.54], [-6.4, -4.32, 38.54], [-4.14, 3.9, 37.65], [-5.59, 2.6, 37.65], [-5.05, 1.01, 36.76], [-6.89, -4.76, 36.77], [-4.45, -2.59, 36.77], [-2.61, 3.18, 36.77], [-3.92, -4.18, 35.89], [-5.37, -5.48, 35.89], [-3.11, 2.74, 35.0], [-4.56, 1.45, 34.99], [-4.02, -0.15, 34.11], [-5.86, -5.92, 34.12], [-3.42, -3.74, 34.12], [-1.59, 2.03, 34.12], [-4.94, -3.03, 33.24], [-6.4, -4.32, 33.24], [-4.11, 3.91, 32.32], [-5.58, 2.6, 32.32], [-5.04, 1.01, 31.45], [-6.9, -4.77, 31.46], [-4.44, -2.58, 31.46], [-2.62, 3.18, 31.42], [-3.94, -4.22, 30.65], [-5.37, -5.47, 30.62], [-3.01, 2.82, 29.52], [-4.53, 1.47, 29.54], [-2.04, -2.49, 28.94], [-7.9, -3.61, 28.77], [-5.49, -1.41, 28.81], [-3.6, 4.41, 28.77], [-5.03, -3.11, 28.21], [-6.33, -4.27, 27.98], [-1.14, 0.35, 45.38], [-2.43, -0.79, 45.42], [-1.99, -2.47, 44.81], [-7.96, -3.64, 44.51], [-5.41, -1.37, 44.61], [-3.57, 4.39, 44.84], [-6.92, -0.65, 43.94], [-8.42, -1.99, 43.9], [-2.12, 1.55, 42.9], [-3.52, 0.3, 42.92], [-3.0, -1.3, 42.08], [-4.83, -7.07, 42.04], [-6.5, -0.28, 42.06], [-0.54, 0.89, 42.1], [-5.94, -1.85, 41.21], [-7.42, -3.16, 41.21], [-1.05, 0.43, 40.3], [-2.51, -0.86, 40.3], [-1.97, -2.45, 39.42], [-7.92, -3.61, 39.42], [-5.47, -1.43, 39.42], [-3.64, 4.34, 39.42], [-7.0, -0.72, 38.54], [-8.45, -2.01, 38.54], [-2.08, 1.59, 37.65], [-3.53, 0.29, 37.65], [-3.0, -1.3, 36.76], [-4.84, -7.07, 36.77], [-6.5, -0.28, 36.77], [-0.56, 0.88, 36.77], [-5.97, -1.88, 35.89], [-7.43, -3.17, 35.89], [-1.05, 0.43, 35.0], [-2.51, -0.86, 34.99], [-1.97, -2.45, 34.11], [-7.92, -3.61, 34.12], [-5.47, -1.43, 34.12], [-3.64, 4.34, 34.12], [-7.0, -0.72, 33.24], [-8.45, -2.01, 33.24], [-2.06, 1.61, 32.32], [-3.53, 0.3, 32.32], [-2.99, -1.29, 31.47], [-4.84, -7.08, 31.46], [-6.49, -0.27, 31.47], [-0.56, 0.87, 31.47], [-6.01, -1.9, 30.64], [-7.42, -3.17, 30.6], [-0.96, 0.51, 29.63], [-2.5, -0.85, 29.66], [-4.07, -0.21, 28.93], [-5.86, -5.9, 28.8], [-3.41, -3.75, 28.85], [-1.5, 2.06, 28.79], [-7.12, -0.81, 28.06], [-8.45, -1.99, 27.99]], "largest_force_eV_per_A": 0.052}, "notes_on_the_results": {"warnings": ["Alone, the slab of SiC has states deep in its gap, as a face that isn't fully reconstructed does. Its bare levels, the dipole and the work may therefore be far from a real surface's, and so may the line-up where the crystals hardly bond.", "The joined cell has rearranged, moving an atom of O in CaSO₄ by 2.0 Å, and another search could end elsewhere.", "The crystals have begun to react or mix, and the values include that. These atoms have lost at least half of their shortest bonds to their own crystal, and are bonded to the other: 1 Ca of CaSO₄ (from O to C)."]}, "run_times": ["structure search with the learned potential PET-MAD and D3 (220 atoms): 825 s on 16 vCPUs (AMD EPYC).", "r²SCAN+rVV10 potentials and edges of a bulk crystal in our DFT code, 2 runs (8 to 12 atoms): 5 to 9 s each on 16 vCPUs (AMD EPYC).", "HSE06 band edges of a bulk crystal in our DFT code, 2 runs (8 to 12 atoms): 6 to 8 s each on 16 vCPUs (AMD EPYC).", "r²SCAN+rVV10 relaxation of a slab in our DFT code, 4 runs (108 to 220 atoms): 138 to 2,787 s each on 16 vCPUs (AMD EPYC, Intel Xeon).", "r²SCAN+rVV10 single point of a slab in our DFT code, 3 runs (108 to 220 atoms): 20 to 212 s each on 16 vCPUs (AMD EPYC, Intel Xeon)."]}